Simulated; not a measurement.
{"film": "amorphous In–Ga–Zn oxide (In:Ga:Zn = 3:2:1)", "defect": "an oxygen vacancy", "series": "Oxygen vacancies in amorphous In–Ga–Zn oxide (In:Ga:Zn = 3:2:1), from site to site", "method": "Plane-wave PAW DFT in our DFT code, at the one k-point (¼, ¼, ¼) and at the film's own fixed lattice. r²SCAN found the structures, with the middle of a smooth cutoff at 330 eV in the searches and then at 540 eV. HSE06, DD-PBE0 and HISS are single points at those structures, at 510 eV. DD-PBE0 has 1/ε∞ = 0.267 of exact exchange, by the film's calculated ε∞, and HISS is a double range-separated hybrid. An even number of electrons was relaxed without spin, and then tested for a lower magnetic state in r²SCAN, but in the hybrids only at saddles with a narrow gap. \"HSE06, relaxed\" is no single point, but has each structure converged again in HSE06. At each charge DFT relaxed starting structures about the site, and for a full shell that stayed there a learned potential proposed more. The lowest form at the site was taken, which needn't be the lowest in the cell. Where hops were searched, it then settled, step by step, into any lower minimum that it reaches with its electrons kept, either over less than 0.2 eV or, if that minimum is no hop away, by a way no higher than its lowest hop. Values are for the settled form unless they say otherwise. A vacancy lies at that O site of the perfect film which is left over when all O are matched to those by the least movement, so it can move while trapped electrons stay on some of the same metals. An ionised one often settles at another site, and its main level then includes that move. Annealing, which wasn't done, would let an ionised one find lower sites and the glass close up further about it, and so raise its levels. A hop moves an O or H by over 1.5 Å to another site, or changes what an H is bonded to. It keeps any trapped electrons at every minimum and saddle on its way, and in r²SCAN has a barrier back of at least 0.15 eV. Its barrier is r²SCAN's highest saddle over the start, with no zero-point energy or correction for images. Where it has several, those within 0.1 eV of that one were tested too, and some lower ones, as where its prefactor is large. Its rate adds the waiting time over any of them that lengthens the wait by a quarter or more in some method. An untested one may still be the slowest. A rate is along that one way, and counts no time in any minimum but the start. A hop's end may fall further. A single hop may be undone, so these aren't the activation energies of diffusion. Climbing-image nudged elastic bands (NEBs) ran towards the likeliest neighbouring minima. A saddle was sought at each hump, and any that converged was relaxed down both sides, until saddles, or NEBs with no hump, joined the two ends, or a few rounds had run. The lowest hops found are given, with each sort of end in turn. Rates are from harmonic transition-state theory with quantum modes and no thermal expansion, times Skodje and Truhlar's tunnelling factor for a parabolic barrier. A prefactor is one saddle's rate divided by exp(−barrier/kT), so it includes the zero-point energy, which the barrier leaves out. Every method's rate has r²SCAN's prefactor, in which any other mode within 15 cm⁻¹ of zero counts as 15. The modes are the whole cell's, at the lower cutoff. Structures and charges are r²SCAN's. In, Ga and Zn count as bonded to O within 2.65, 2.35 and 2.5 Å, and to H within 2.45, 2.2 and 2.25. A bond to O is broken or made if it passes that by 0.15 Å on both sides. Coordinates are in Å from the O, the vacant site, the H or the middle of two H.", "film's_making": "The film is modelled by 8 cubic, periodic and stoichiometric cells of 174 atoms, with no surface and no hydrogen of their own. A learned potential cooled each from a melt, at 10 K/ps from 1,900 to 700 K, at no pressure. r²SCAN relaxed the cells to zero pressure, though a cube keeps a shear stress of about 1 GPa, and aged them: it put a vacancy (neutral, and +2) or a proton at each O, or a hydride beside each metal atom, relaxed, undid that and relaxed again, and kept any form that was over 0.04 eV lower with no O–O or metal–metal bond. A wider search can still find lower ones. A sputtered or ALD film isn't made so, and its structure may differ.", "known_errors": "At 34 sites r²SCAN's search was repeated with twice the effort and another seed. Of their 50 lowest barriers, 37 stayed within 0.05 eV. The rest moved by a median of 24%, and three several-fold, mostly as the defect began in another form. At the full cutoff and with opposite finite differences, 12 hops' r²SCAN prefactors moved by 0.08 of a decade (root mean square; 20%), but the harmonic approximation itself wasn't tested. Converged again in cells eight times as large, in r²SCAN at the lower cutoff, 61 barriers moved by 0.10 eV (root mean square; 12% of their mean), and most where the defect rearranges the film widely. Nine more had saddles whose filled level lay over r²SCAN's conduction edge or within 0.3 eV of it, and at least four of those ionised. Even with their electrons kept at the defect, the nine fell by 25% on average (17% in HSE06 at those structures), and two by over 75%. At the same structures, 31 r²SCAN barriers differed in VASP by 0.05 eV (root mean square; 6%). Against the RPA at the same structures, 36 barriers of defects with H were on average 12% lower in r²SCAN, and 7 to 8% in HSE06 and DD-PBE0, while HISS's scattered by 12%. For 24 of bare vacancies, the root mean square difference was 5% in HSE06 and DD-PBE0, 10% in r²SCAN and 14% in HISS. ", "lab_check": "We found no measured barrier or rate that is known to be this defect's, so these values are unchecked. Models of films' anneals and transistors' drift that were built on like calculations have missed their tests against measurements.", "cell": {"atoms": "In36 Ga24 Zn12 O102", "side_Å": 12.99, "film's_density_g/cm³": 6.15}, "site": "cell 3, site 129 (InGaZn2), an O that was chosen at random, apart from its cell's others", "charges": [{"charge": "+2", "start": {"vacant_O_site_in_the_perfect_film,_which_isn't_the_chosen_one": {"its_metals_(and_how_many_O_each_has)": "Ga at 1.87 Å (4 O), Ga at 1.94 Å (5 O), In at 2.07 Å (5 O)", "Bader_charge_e": -1.32, "electron's_potential_energy_over_the_mean_at_O_eV": -0.18}}, "search": "27 relaxations at neighbouring places, 71 NEBs and 84 saddles", "hops": [{"hop": "the vacancy moves", "saddles_on_the_way": 4, "at_the_highest": "a rearrangement on the way", "film's_change": {"furthest_move": "O by 1.59 Å", "move_over_0.5_Å": "8 O, 1 Zn, 2 Ga and 1 In", "bonds_broken": "3 In–O, 5 Ga–O and 3 Zn–O", "bonds_made": "4 In–O, 4 Ga–O and 3 Zn–O"}, "saddle": {"its_unstable_mode_moves_most": "O", "moving_O's_metals": "In at 2.04 Å (5 O), In at 2.12 Å (6 O), In at 2.13 Å (5 O)", "atoms_within_3.5_Å_of_the_moving_O_xyz": "O 0.00 0.00 0.00; In -1.46 0.00 1.42; In -1.07 -0.16 -1.82; In 2.13 0.05 0.02; Ga 0.44 2.55 0.34; O -2.63 -0.20 -0.35; O 1.05 -0.80 -2.38; O 1.69 1.99 -0.87; O 1.86 0.51 2.03; O -0.48 2.04 2.05; In 0.63 -2.77 -0.94; O -0.56 1.72 -2.60; O 2.48 -2.04 -0.24; O -1.34 -2.41 -1.69; O -0.90 -0.98 3.12", "imaginary_wavenumber_cm⁻¹": 152}, "end": {"metals_about_the_emptied_site": "In2Ga"}, "end_over_the_start_eV": {"r²SCAN": 0.85, "HSE06": 0.83, "DD-PBE0": 0.81, "HISS": 0.73, "HSE06, relaxed": 0.83}, "barrier_eV": {"r²SCAN": 1.12, "HSE06": 1.14, "DD-PBE0": 1.12, "HISS": 1.1, "HSE06, relaxed": 1.13}, "barrier's_range_across_methods": {"eV": 0.04, "percent_of_their_mean": 3}, "zero-point_change_eV": 0.01, "rates": {"100 °C": {"prefactor_THz": 0.77, "log10_of_the_rate_per_second": {"r²SCAN": -3.2, "HSE06": -3.4, "DD-PBE0": -3.3, "HISS": -3.0, "HSE06, relaxed": -3.4}, "range_in_decades": 0.5}, "250 °C": {"prefactor_THz": 0.83, "log10_of_the_rate_per_second": {"r²SCAN": 1.1, "HSE06": 1.0, "DD-PBE0": 1.1, "HISS": 1.3, "HSE06, relaxed": 1.0}, "range_in_decades": 0.3}, "400 °C": {"prefactor_THz": 0.85, "log10_of_the_rate_per_second": {"r²SCAN": 3.5, "HSE06": 3.4, "DD-PBE0": 3.5, "HISS": 3.7, "HSE06, relaxed": 3.5}, "range_in_decades": 0.3}}}, {"hop": "the vacancy moves", "saddles_on_the_way": 2, "at_the_highest": "a rearrangement on the way", "film's_change": {"furthest_move": "O by 1.68 Å", "move_over_0.5_Å": "9 O, 4 Zn, 1 Ga and 4 In", "bonds_broken": "5 In–O, 4 Ga–O and 5 Zn–O", "bonds_made": "6 In–O, 2 Ga–O and 5 Zn–O"}, "saddle": {"its_unstable_mode_moves_most": "O", "moving_O's_metals": "Zn at 1.96 Å (4 O), Zn at 1.99 Å (4 O), Zn at 2.24 Å (5 O)", "atoms_within_3.5_Å_of_the_moving_O_xyz": "O 0.00 0.00 0.00; Zn -0.64 -0.19 1.84; Zn -0.22 -1.91 -0.51; Zn 1.84 -0.02 -1.29; Ga -2.07 1.39 -0.05; In 1.28 2.17 0.88; O 0.61 -1.41 -2.25; O 1.13 0.71 2.44; O -2.59 0.05 1.10; O -0.78 2.73 0.49; O 1.08 1.83 -1.94; O 2.92 0.78 0.11; O -1.78 1.63 -1.91; In -0.04 0.43 -3.16; O -1.96 -2.66 -0.34; O 1.27 -3.13 0.14; O -0.76 -1.81 2.85; In 2.90 -0.45 1.84", "imaginary_wavenumber_cm⁻¹": 94}, "end": {"metals_about_the_emptied_site": "InGaZn2"}, "end_over_the_start_eV": {"r²SCAN": 0.92, "HSE06": 0.92, "DD-PBE0": 0.9, "HISS": 0.81, "HSE06, relaxed": 0.92}, "barrier_eV": {"r²SCAN": 1.17, "HSE06": 1.24, "DD-PBE0": 1.23, "HISS": 1.24, "HSE06, relaxed": 1.24}, "barrier's_range_across_methods": {"eV": 0.07, "percent_of_their_mean": 6}, "zero-point_change_eV": 0.02, "rates": {"100 °C": {"prefactor_THz": 0.23, "log10_of_the_rate_per_second": {"r²SCAN": -4.5, "HSE06": -5.4, "DD-PBE0": -5.3, "HISS": -5.4, "HSE06, relaxed": -5.3}, "range_in_decades": 0.9}, "250 °C": {"prefactor_THz": 0.26, "log10_of_the_rate_per_second": {"r²SCAN": 0.1, "HSE06": -0.5, "DD-PBE0": -0.5, "HISS": -0.5, "HSE06, relaxed": -0.5}, "range_in_decades": 0.7}, "400 °C": {"prefactor_THz": 0.27, "log10_of_the_rate_per_second": {"r²SCAN": 2.7, "HSE06": 2.1, "DD-PBE0": 2.2, "HISS": 2.2, "HSE06, relaxed": 2.2}, "range_in_decades": 0.5}}}, {"hop": "the vacancy moves", "saddles_on_the_way": 1, "film's_change": {"furthest_move": "O by 1.84 Å", "move_over_0.5_Å": "2 O, 1 Ga and 1 In", "bonds_broken": "2 In–O, 1 Ga–O and 1 Zn–O", "bonds_made": "2 In–O and 2 Ga–O"}, "saddle": {"its_unstable_mode_moves_most": "O", "moving_O's_metals": "Ga at 1.79 Å (4 O), In at 2.04 Å (5 O)", "atoms_within_3.5_Å_of_the_moving_O_xyz": "O 0.00 0.00 0.00; Ga 1.12 1.17 -0.77; In -1.23 -1.52 0.56; Ga -1.20 1.17 2.12; O 2.39 -0.71 1.22; O 0.05 2.65 -0.82; O -1.94 -1.51 -1.46; O 0.38 2.10 1.99; O -2.54 -0.13 1.50; O 2.42 0.42 -1.83; O -0.16 -2.26 2.16; In -0.45 -1.45 -2.85; In 2.24 1.10 2.22; O 2.60 2.24 0.27; In 3.21 -1.13 -0.62", "imaginary_wavenumber_cm⁻¹": 159}, "end": {"metals_about_the_emptied_site": "In4"}, "end_over_the_start_eV": {"r²SCAN": 1.02, "HSE06": 0.92, "DD-PBE0": 0.91, "HISS": 0.83, "HSE06, relaxed": 0.9}, "barrier_eV": {"r²SCAN": 1.43, "HSE06": 1.41, "DD-PBE0": 1.41, "HISS": 1.39, "HSE06, relaxed": 1.42}, "barrier's_range_across_methods": {"eV": 0.04, "percent_of_their_mean": 3}, "zero-point_change_eV": 0.0, "rates": {"100 °C": {"prefactor_THz": 5.9, "log10_of_the_rate_per_second": {"r²SCAN": -6.5, "HSE06": -6.3, "DD-PBE0": -6.3, "HISS": -6.0, "HSE06, relaxed": -6.4}, "range_in_decades": 0.6}, "250 °C": {"prefactor_THz": 6.3, "log10_of_the_rate_per_second": {"r²SCAN": -1.0, "HSE06": -0.8, "DD-PBE0": -0.8, "HISS": -0.6, "HSE06, relaxed": -0.9}, "range_in_decades": 0.4}, "400 °C": {"prefactor_THz": 6.5, "log10_of_the_rate_per_second": {"r²SCAN": 2.1, "HSE06": 2.2, "DD-PBE0": 2.3, "HISS": 2.4, "HSE06, relaxed": 2.2}, "range_in_decades": 0.3}}}], "notes": ["The search also has a saddle that r²SCAN converged from a structure to which HSE06 had carried a higher one."]}, {"charge": "0", "start": {"vacant_O_site_in_the_perfect_film": {"its_metals_(and_how_many_O_each_has)": "Ga at 1.83 Å (4 O), Zn at 1.94 Å (4 O), Zn at 2.14 Å (4 O), In at 2.29 Å (6 O)", "Bader_charge_e": -1.28, "electron's_potential_energy_over_the_mean_at_O_eV": -0.24}, "trapped_electrons": {"of_the_highest_filled_level": "Ga with 3 O has 21% (and gains 0.67 e), Zn with 3 O has 20% (and gains 0.45 e)", "closest_of_those_metals": "Ga–Zn at 2.34 Å, against 3.09 in the perfect film"}}, "search": "14 relaxations at neighbouring places, 19 NEBs and 22 saddles", "ionising": "It can give electrons to the conduction band. In r²SCAN the lowest such way found has its top 0.85 eV over the start. That is only an upper bound, and has no rate, since the band lies well over its true edge at this k-point.", "hops": [{"hop": "the vacancy moves", "saddles_on_the_way": 2, "film's_change": {"furthest_move": "O by 2.39 Å", "move_over_0.5_Å": "1 O", "bonds_broken": "2 In–O and 1 Zn–O", "bonds_made": "1 Ga–O and 1 Zn–O"}, "saddle": {"its_unstable_mode_moves_most": "O", "moving_O's_metals": "Ga at 1.83 Å (4 O), Zn at 1.95 Å (4 O), Zn at 1.97 Å (3 O)", "atoms_within_3.5_Å_of_the_moving_O_xyz": "O 0.00 0.00 0.00; Ga 0.75 -1.65 0.22; Zn 1.58 1.06 -0.42; Zn -1.88 0.04 0.59; O -0.04 -2.14 1.82; O 0.31 -2.40 -1.56; O -2.00 1.85 1.16; In -1.14 1.84 -2.06; O 1.53 2.36 1.05; O 1.20 1.63 -2.23; O 2.50 -2.12 -0.15; In 1.37 1.19 2.82; In -0.66 -1.24 -3.05", "imaginary_wavenumber_cm⁻¹": 87}, "end": {"trapped_electrons": {"of_the_highest_filled_level": "In with 4 O has 14% (and gains 0.45 e), Zn with 3 O has 13% (and gains 0.35 e), In with 5 O has 11% (and gains 0.38 e)", "closest_of_those_metals": "Zn–In at 2.79 Å, against 3.35 in the perfect film"}, "metals_about_the_emptied_site": "In2Zn2"}, "end_over_the_start_eV": {"r²SCAN": 0.53, "HSE06": 0.58, "DD-PBE0": 0.6, "HISS": 0.77, "HSE06, relaxed": 0.56}, "barrier_eV": {"r²SCAN": 0.77, "HSE06": 0.94, "DD-PBE0": 1.07, "HISS": 1.42, "HSE06, relaxed": 0.95}, "barrier's_range_across_methods": {"eV": 0.65, "percent_of_their_mean": 63}, "zero-point_change_eV": -0.05, "rates": {"100 °C": {"prefactor_THz": 64.0, "log10_of_the_rate_per_second": {"DD-PBE0": -0.6}}, "250 °C": {"prefactor_THz": 54.0, "log10_of_the_rate_per_second": {"DD-PBE0": 3.5}}, "400 °C": {"prefactor_THz": 50.0, "log10_of_the_rate_per_second": {"DD-PBE0": 5.7}}}, "notes": ["At the saddle, in r²SCAN, HSE06, HISS and relaxed HSE06, the highest filled level lies over the conduction edge or within 0.3 eV of it, so in a larger cell the band may take its electrons.", "At the saddle, the program warns of gap_may_close in HSE06 and relaxed HSE06."]}, {"hop": "the vacancy moves", "saddles_on_the_way": 2, "film's_change": {"furthest_move": "O by 2.96 Å", "move_over_0.5_Å": "2 O and 1 In", "bonds_broken": "2 In–O and 1 Ga–O", "bonds_made": "2 Ga–O and 1 Zn–O"}, "saddle": {"its_unstable_mode_moves_most": "O", "moving_O's_metals": "Ga at 1.86 Å (4 O), Zn at 1.95 Å (4 O), In at 2.19 Å (5 O)", "atoms_within_3.5_Å_of_the_moving_O_xyz": "O 0.00 0.00 0.00; Ga -0.79 -1.53 -0.71; Zn -0.32 1.23 -1.47; In -0.65 1.28 1.65; Ga 2.39 0.34 0.01; O -0.38 2.63 -0.06; O 0.85 -2.20 -1.26; O 1.84 1.39 -1.45; O -2.04 -1.91 0.61; O -1.14 -0.46 2.73; In 0.62 -1.56 2.99; O -2.74 0.17 -2.13", "imaginary_wavenumber_cm⁻¹": 138}, "end": {"trapped_electrons": {"of_the_highest_filled_level": "Ga with 3 O has 20% (and gains 0.66 e), In with 4 O has 16% (and gains 0.53 e)", "closest_of_those_metals": "Ga–In at 2.81 Å, against 3.86 in the perfect film"}, "metals_about_the_emptied_site": "In2Ga2"}, "end_over_the_start_eV": {"r²SCAN": 0.92, "HSE06": 0.93, "DD-PBE0": 0.94, "HISS": 1.07, "HSE06, relaxed": 0.92}, "barrier_eV": {"r²SCAN": 1.88, "HSE06": 2.12, "DD-PBE0": 2.27, "HSE06, relaxed": 2.14}, "barrier's_range_across_methods": {"eV": 0.39, "percent_of_their_mean": 18}, "zero-point_change_eV": -0.07, "rates": {"100 °C": {"prefactor_THz": 180.0, "log10_of_the_rate_per_second": {"DD-PBE0": -16.3}}, "250 °C": {"prefactor_THz": 150.0, "log10_of_the_rate_per_second": {"DD-PBE0": -7.7}}, "400 °C": {"prefactor_THz": 130.0, "log10_of_the_rate_per_second": {"DD-PBE0": -2.8}}}, "notes": ["At the saddle, in HISS, the electrons lie in the conduction band, so there is no value.", "At the saddle, in r²SCAN, HSE06 and relaxed HSE06, the highest filled level lies over the conduction edge or within 0.3 eV of it, so in a larger cell the band may take its electrons.", "At the saddle, in HISS, two electrons are unpaired, though the structure was found without spin.", "At the saddle, the program warns of gap_may_close in HSE06, HISS and relaxed HSE06."]}]}], "note_on_the_runs": "A run of rough relaxations has up to four, with the time of all and the steps of the longest.", "run_times": ["rough r²SCAN relaxations of a search, in our DFT code, 15 runs (173 atoms): 70 to 686 s each on 8 vCPUs (AMD EPYC).", "rough r²SCAN bands, with their saddles and descents, in our DFT code, 90 runs (173 atoms): 96 to 4,157 s each on 8 vCPUs (AMD EPYC, Intel Xeon).", "r²SCAN saddle search and single point, in our DFT code, 7 runs (173 atoms): 188 to 936 s each on 8 vCPUs (AMD EPYC, Intel Xeon).", "HSE06 saddle search and single point, in our DFT code, 6 runs (173 atoms): 31 to 109 s each on one H100.", "a rough r²SCAN saddle and its descents, in our DFT code (173 atoms): 1,666 s on 4 vCPUs (Intel Xeon).", "single points in HSE06, DD-PBE0, HISS, with the search for lower states, in our DFT code, 10 runs (173 atoms): 39 to 256 s each on one H100.", "r²SCAN relaxation and single point, in our DFT code, 5 runs (173 atoms): 215 to 372 s each on 8 vCPUs (AMD EPYC, AMD EPYC 9755, Intel Xeon).", "HSE06 relaxation and single point, in our DFT code, 5 runs (173 atoms): 23 to 36 s each on one H100.", "the whole cell's rough r²SCAN force constants, by finite differences, in our DFT code, 7 runs (173 atoms): 183 to 256 s each on one H100."]}